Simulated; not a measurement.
{"material": "amorphous Ge₁₆Sb₁₃Te₃₆.₉Se₃₄.₁", "family": "chalcogenide glasses", "design": {"Ge": 16, "As": 0, "Sb": 13, "Si": 0, "Ga": 0, "chalcogens": {"Te": 52, "Se": 48}}, "nominal_atomic_percent": {"Ge": 16, "Sb": 13, "Te": 36.92, "Se": 34.08}, "method": "One small cell of this glass, which a learned potential quenched from the melt. r²SCAN-D3 in the DFT code relaxed the atoms without spin, in a cell whose volume the potential had set, and HSE06 was run on the result. A gap lies between a cell's highest filled and lowest empty levels at Γ. The gap without tail states leaves about four orbitals per hundred atoms out of each band. The formation energy is from the elements' crystals, with no correction. The quench is many orders of magnitude faster than any real melt's, and the glass has no hydrogen or pores, so a deposited film may be denser or lighter. This composition may crystallise or unmix when it is really melted. In tests r²SCAN-D3 lowered the potential's resting cells by 20 to 75 meV/atom, so the potential's structures are approximate.", "check_against_measurements": "None of these values has been checked against measurements.", "atoms_in_the_cell": {"Ge": 13, "Sb": 10, "Se": 27, "Te": 30}, "shows_crystalline_order": false, "formation_energy_ev_per_atom": -0.083, "r2scan_gap_ev": 0.838, "r2scan_gap_without_tail_states_ev": 1.342, "hse06_gap_ev": 1.194, "hse06_gap_without_tail_states_ev": 1.754, "relaxation": {"converged": true, "steps": 27, "energy_change_ev": -1.819, "largest_force_left_ev_per_angstrom": 0.037}, "structure_from_the_learned_potential": {"cubic_cell_side_angstrom": 13.931, "positions_angstrom": {"Ge": [[3.812, 12.952, 6.969], [3.698, 4.188, 11.126], [0.858, 8.677, 6.329], [8.662, 6.701, 7.37], [7.134, 1.02, 1.144], [6.765, 0.525, 8.026], [6.37, 6.431, 6.395], [0.545, 11.677, 6.94], [8.714, 8.169, 4.348], [13.738, 5.697, 5.24], [3.392, 7.135, 12.074], [13.681, 13.434, 13.396], [10.21, 6.188, 4.209]], "Sb": [[0.625, 1.283, 8.902], [4.817, 9.123, 1.134], [9.384, 11.298, 10.366], [8.783, 13.571, 3.978], [10.305, 1.041, 7.345], [6.135, 4.33, 1.639], [4.123, 13.363, 2.633], [13.71, 10.799, 10.869], [3.475, 4.933, 7.308], [7.394, 8.505, 11.563]], "Se": [[4.72, 7.17, 7.948], [3.539, 9.143, 10.832], [10.416, 1.516, 4.781], [9.314, 8.872, 6.548], [4.384, 3.242, 9.1], [13.148, 10.25, 5.586], [5.08, 0.919, 6.357], [6.384, 7.631, 4.314], [0.077, 6.693, 7.371], [2.861, 7.561, 0.41], [11.567, 2.337, 11.451], [5.491, 4.31, 5.77], [9.232, 10.0, 12.617], [1.976, 12.864, 5.439], [12.002, 12.241, 12.217], [1.796, 9.981, 8.089], [13.079, 13.126, 8.23], [10.477, 11.559, 3.98], [13.008, 3.495, 5.805], [12.378, 7.073, 3.84], [1.826, 5.632, 11.066], [9.32, 0.204, 1.442], [6.304, 2.079, 3.117], [10.156, 5.124, 6.337], [7.32, 10.042, 9.41], [5.705, 13.141, 0.557], [5.328, 5.767, 11.887]], "Te": [[8.169, 2.696, 8.126], [8.471, 13.879, 11.456], [2.909, 13.233, 9.418], [3.312, 3.806, 1.031], [11.726, 9.433, 9.166], [5.265, 10.832, 6.552], [0.046, 1.903, 12.306], [13.045, 13.375, 1.988], [11.682, 7.39, 11.048], [5.918, 13.791, 10.42], [0.869, 1.534, 2.342], [10.405, 6.041, 0.197], [7.115, 7.458, 0.726], [7.186, 2.961, 13.344], [13.066, 5.246, 0.316], [2.108, 12.297, 13.037], [3.473, 2.152, 12.779], [9.241, 9.925, 2.479], [2.563, 8.25, 4.372], [2.306, 11.311, 1.697], [5.853, 11.463, 3.937], [13.689, 8.572, 12.619], [8.845, 6.252, 9.934], [1.334, 2.407, 6.306], [9.468, 4.479, 2.33], [8.541, 12.658, 7.229], [12.138, 3.197, 9.133], [2.076, 5.593, 3.93], [12.564, 3.271, 2.159], [5.125, 10.388, 12.455]]}}, "structure_relaxed_by_dft": {"cubic_cell_side_angstrom": 13.931, "positions_angstrom": {"Ge": [[3.839, 12.859, 7.365], [3.575, 4.164, 11.155], [0.769, 8.815, 6.388], [8.326, 6.904, 7.22], [7.289, 1.051, 1.142], [6.912, 0.625, 8.067], [6.036, 6.343, 6.304], [0.352, 11.749, 7.258], [8.342, 8.226, 4.088], [13.447, 5.998, 4.948], [3.603, 7.074, 12.295], [13.895, 13.326, 13.618], [9.968, 6.383, 4.003]], "Sb": [[0.843, 1.28, 9.116], [5.248, 9.212, 1.075], [9.549, 11.474, 10.165], [8.998, 13.613, 3.869], [10.454, 1.011, 7.4], [6.265, 4.386, 1.759], [4.389, 13.369, 2.876], [13.771, 10.553, 11.197], [3.079, 4.757, 7.073], [7.453, 8.686, 11.273]], "Se": [[4.211, 7.004, 7.74], [3.718, 9.05, 10.979], [11.077, 0.897, 4.856], [8.633, 9.089, 6.285], [3.654, 2.982, 9.146], [13.048, 10.435, 5.75], [5.044, 0.768, 6.563], [6.16, 7.223, 4.04], [13.741, 6.802, 7.17], [3.24, 7.656, 0.624], [11.612, 2.8, 11.345], [5.264, 4.139, 5.8], [9.37, 9.96, 12.358], [1.864, 13.147, 5.867], [12.129, 12.204, 12.509], [1.78, 10.053, 8.181], [13.066, 13.035, 8.767], [10.324, 11.394, 3.748], [12.626, 3.795, 5.097], [12.123, 7.401, 3.571], [1.815, 5.738, 11.466], [9.484, 0.258, 1.309], [6.551, 2.068, 3.154], [9.916, 5.431, 6.183], [7.311, 10.51, 9.343], [5.746, 13.19, 0.681], [5.394, 5.568, 11.786]], "Te": [[8.22, 2.759, 7.54], [8.938, 0.224, 11.239], [3.094, 12.917, 9.777], [3.303, 3.908, 1.195], [11.935, 9.23, 9.476], [4.429, 10.585, 6.222], [0.714, 1.777, 12.536], [13.092, 13.492, 2.136], [11.959, 6.999, 11.135], [6.277, 0.151, 10.57], [1.005, 1.608, 2.457], [10.272, 5.913, 13.878], [7.341, 7.392, 0.488], [6.981, 2.944, 13.324], [12.537, 4.382, 13.232], [2.252, 12.037, 13.329], [3.565, 2.135, 13.039], [8.955, 9.838, 2.152], [2.415, 8.464, 4.378], [2.594, 11.282, 1.987], [6.066, 11.526, 4.234], [13.72, 8.312, 12.899], [8.937, 6.513, 9.678], [0.846, 1.594, 6.162], [9.504, 4.445, 2.268], [8.645, 12.758, 7.2], [12.72, 3.475, 9.141], [1.898, 5.792, 3.94], [12.916, 3.516, 2.47], [5.222, 10.519, 12.438]]}}, "run_times": ["a learned potential's quench at 0.5 K/ps in LAMMPS, 4 melts to a run, 4 runs (399 to 401 atoms): 4,295 to 4,703 s each on 4 vCPUs (Intel Xeon).", "a learned potential's quench of 6 small cells in LAMMPS (79 atoms): 148 s on 4 vCPUs (Intel Xeon).", "r²SCAN-D3 relaxation, 6 runs (76 to 80 atoms): 156 to 1,074 s each on 16 vCPUs (AMD EPYC, Intel Xeon).", "r²SCAN-D3 single point, 6 runs (76 to 80 atoms): 9 to 29 s each on 16 vCPUs (AMD EPYC, Intel Xeon).", "HSE06 single point, 6 runs (76 to 80 atoms): 31 to 71 s each on 16 vCPUs (AMD EPYC, Intel Xeon)."]}